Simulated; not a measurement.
{"film": "amorphous In–Sn–Zn oxide (In:Sn:Zn = 4:1:1)", "defect": "an oxygen vacancy", "series": "Oxygen vacancies in amorphous In–Sn–Zn oxide (In:Sn:Zn = 4:1:1), from site to site", "method": "Plane-wave PAW DFT in our DFT code, at the one k-point (¼, ¼, ¼) and at the film's own fixed lattice. r²SCAN found the structures, with the middle of a smooth cutoff at 330 eV in the searches and then at 540 eV. HSE06, DD-PBE0 and HISS are single points at those structures, at 510 eV. DD-PBE0 has 1/ε∞ = 0.248 of exact exchange, by the film's calculated ε∞, and HISS is a double range-separated hybrid. An even number of electrons was relaxed without spin, and then tested for a lower magnetic state in r²SCAN, but in the hybrids only at saddles with a narrow gap. \"HSE06, relaxed\" is no single point, but has each structure converged again in HSE06. At each charge DFT relaxed starting structures about the site, and for a full shell that stayed there a learned potential proposed more. The lowest form at the site was taken, which needn't be the lowest in the cell. Where hops were searched, it then settled, step by step, into any lower minimum that it reaches with its electrons kept, either over less than 0.2 eV or, if that minimum is no hop away, by a way no higher than its lowest hop. Values are for the settled form unless they say otherwise. A vacancy lies at that O site of the perfect film which is left over when all O are matched to those by the least movement, so it can move while trapped electrons stay on some of the same metals. An ionised one often settles at another site, and its main level then includes that move. Annealing, which wasn't done, would let an ionised one find lower sites and the glass close up further about it, and so raise its levels. Where no other start held two electrons, some moved metals or an O by 1 to 3 Å to make room for them, and how fast such a form arises is unknown. A hop moves an O or H by over 1.5 Å to another site, or changes what an H is bonded to. It keeps any trapped electrons at every minimum and saddle on its way, and in r²SCAN has a barrier back of at least 0.15 eV. Its barrier is r²SCAN's highest saddle over the start, with no zero-point energy or correction for images. Where it has several, those within 0.1 eV of that one were tested too, and some lower ones, as where its prefactor is large. Its rate adds the waiting time over any of them that lengthens the wait by a quarter or more in some method. An untested one may still be the slowest. A rate is along that one way, and counts no time in any minimum but the start. A hop's end may fall further. A single hop may be undone, so these aren't the activation energies of diffusion. Climbing-image nudged elastic bands (NEBs) ran towards the likeliest neighbouring minima. A saddle was sought at each hump, and any that converged was relaxed down both sides, until saddles, or NEBs with no hump, joined the two ends, or a few rounds had run. The lowest hops found are given, with each sort of end in turn. Rates are from harmonic transition-state theory with quantum modes and no thermal expansion, times Skodje and Truhlar's tunnelling factor for a parabolic barrier. A prefactor is one saddle's rate divided by exp(−barrier/kT), so it includes the zero-point energy, which the barrier leaves out. Every method's rate has r²SCAN's prefactor, in which any other mode within 15 cm⁻¹ of zero counts as 15. The modes are the whole cell's, at the lower cutoff. Structures and charges are r²SCAN's. A metal counts as bonded to O and to H within 2.65 and 2.45 Å for In, 2.6 and 2.35 Å for Sn and 2.5 and 2.25 Å for Zn. A bond to O is broken or made if it passes that by 0.15 Å on both sides. Coordinates are in Å from the O, the vacant site, the H or the middle of two H.", "film's_making": "The film is modelled by 6 cubic and periodic cells of 150 atoms, with no surface and no hydrogen of their own. They're fully oxidised (In at +3, Sn at +4, Zn at +2), so no cation dopes them, and they have no carriers. A learned potential cooled each from a melt, at 30 K/ps from 1,900 to 700 K, at no pressure. Its cations began mixed at random, and cells so small can't show whether they would separate. r²SCAN relaxed the cells to zero pressure, though a cube keeps a shear stress, mostly of 1 to 2 GPa, and aged them: it put a vacancy (neutral, and +2) or a proton at each O, or a hydride beside each metal atom, relaxed, undid that and relaxed again, and kept forms that were over 0.04 eV lower with no O–O or metal–metal bond. A wider search can still find lower ones. A sputtered or ALD film isn't made so, and its structure may differ.", "known_errors": "A random sample of defects was repeated, across some tens of amorphous oxides of In or Sn with various other cations. At the same structures, 55 r²SCAN barriers differed in VASP by 0.04 eV (root mean square; 5% of their mean). Against the RPA at the same structures, 227 barriers differed by 14% of their mean in r²SCAN, 8% in HSE06, 7% in DD-PBE0 and 18% in HISS (root mean squares). On average r²SCAN's were 7% lower, and HISS's 7% higher. The following tests are of the same methods in amorphous In–Ga–Zn oxides, and not in this film. At 34 sites r²SCAN's search was repeated with twice the effort and another seed. Of their 50 lowest barriers, 37 stayed within 0.05 eV. The rest moved by a median of 24%, and three several-fold, mostly as the defect began in another form. At the full cutoff and with opposite finite differences, 12 hops' r²SCAN prefactors moved by 0.08 of a decade (root mean square; 20%), but the harmonic approximation itself wasn't tested. Converged again in cells eight times as large, in r²SCAN at the lower cutoff, 61 barriers moved by 0.10 eV (root mean square; 12% of their mean), and most where the defect rearranges the film widely. Nine more had saddles whose filled level lay over r²SCAN's conduction edge or within 0.3 eV of it, and at least four of those ionised. Even with their electrons kept at the defect, the nine fell by 25% on average (17% in HSE06 at those structures), and two by over 75%. ", "lab_check": "Nothing that this method gives for defects in this film has been checked against measurements. Against six measured amorphous oxides with Sn or Mg, HSE06's gaps were on average 31% too narrow, and HISS's and DD-PBE0's 12 and 15% off (root mean squares). What follows is of the same method in oxides of In, Ga and Zn alone. We found no measured barrier or rate that is known to be this defect's, so these values are unchecked. Models of films' anneals and transistors' drift that were built on like calculations have missed their tests against measurements.", "cell": {"atoms": "In40 Sn10 Zn10 O90", "side_Å": 12.52, "film's_density_g/cm³": 6.72}, "site": "cell 1, site 100 (In2SnZn), an O that was chosen at random, apart from its cell's others", "charges": [{"charge": "+2", "start": {"vacant_O_site_in_the_perfect_film,_which_isn't_the_chosen_one": {"its_metals_(and_how_many_O_each_has)": "Zn at 1.97 Å (4 O), In at 2.09 Å (5 O), In at 2.10 Å (5 O), In at 2.36 Å (6 O)", "Bader_charge_e": -1.27, "electron's_potential_energy_over_the_mean_at_O_eV": 0.14}}, "search": "30 relaxations at neighbouring places, 62 NEBs and 58 saddles", "hops": [{"hop": "the vacancy moves", "saddles_on_the_way": 3, "at_the_highest": "a rearrangement on the way", "film's_change": {"furthest_move": "O by 1.95 Å", "move_over_0.5_Å": "8 O, 1 Zn and 6 In", "bonds_broken": "8 In–O and 3 Zn–O", "bonds_made": "8 In–O and 4 Zn–O"}, "saddle": {"its_unstable_mode_moves_most": "O", "moving_O's_metals": "Zn at 1.91 Å (5 O), In at 2.05 Å (5 O), In at 2.05 Å (5 O)", "atoms_within_3.5_Å_of_the_moving_O_xyz": "O 0.00 0.00 0.00; Zn -0.05 0.65 -1.79; In 1.23 0.84 1.41; In 0.26 -2.02 0.27; O 0.71 -1.13 2.37; O -1.90 -0.57 -1.98; O 1.83 -0.06 -2.39; In -2.91 0.66 -0.57; O -1.61 -2.37 1.04; O -0.21 2.63 -1.54; O 0.00 -2.68 -1.76; O 1.82 2.66 0.61; O -2.24 2.36 0.52; O 3.24 0.28 0.73", "imaginary_wavenumber_cm⁻¹": 32}, "end": {"metals_about_the_emptied_site": "InZn2"}, "end_over_the_start_eV": {"r²SCAN": 0.61, "HSE06": 0.42, "DD-PBE0": 0.44, "HISS": 0.3, "HSE06, relaxed": 0.44}, "barrier_eV": {"r²SCAN": 1.51, "HSE06": 1.45, "DD-PBE0": 1.46, "HISS": 1.5, "HSE06, relaxed": 1.44}, "barrier's_range_across_methods": {"eV": 0.07, "percent_of_their_mean": 4}, "zero-point_change_eV": -0.03, "rates": {"100 °C": {"prefactor_THz": 280.0, "log10_of_the_rate_per_second": {"r²SCAN": -5.9, "HSE06": -5.1, "DD-PBE0": -5.2, "HISS": -5.8, "HSE06, relaxed": -5.0}, "range_in_decades": 0.9}, "250 °C": {"prefactor_THz": 300.0, "log10_of_the_rate_per_second": {"r²SCAN": 0.0, "HSE06": 0.5, "DD-PBE0": 0.5, "HISS": 0.1, "HSE06, relaxed": 0.6}, "range_in_decades": 0.6}, "400 °C": {"prefactor_THz": 300.0, "log10_of_the_rate_per_second": {"r²SCAN": 3.2, "HSE06": 3.6, "DD-PBE0": 3.6, "HISS": 3.3, "HSE06, relaxed": 3.7}, "range_in_decades": 0.5}}}, {"hop": "the vacancy moves", "saddles_on_the_way": 3, "at_the_highest": "a rearrangement on the way", "film's_change": {"furthest_move": "O by 1.93 Å", "move_over_0.5_Å": "11 O, 2 Zn and 5 In", "bonds_broken": "11 In–O, 1 Sn–O and 3 Zn–O", "bonds_made": "8 In–O, 1 Sn–O and 4 Zn–O"}, "saddle": {"its_unstable_mode_moves_most": "In", "moving_O's_metals": "Zn at 2.01 Å (5 O), Sn at 2.02 Å (6 O), In at 2.13 Å (5 O)", "atoms_within_3.5_Å_of_the_moving_O_xyz": "O 0.00 0.00 0.00; Zn 1.96 -0.08 -0.45; Sn -0.14 1.82 0.87; In -1.51 -1.28 0.78; O -1.54 0.53 2.05; O 1.80 2.09 0.23; O -0.10 -2.76 -0.68; O -0.93 2.51 -1.12; O 1.61 0.43 -2.39; Zn -1.37 -1.59 -2.07; In -0.21 1.31 -2.78; O -2.01 0.28 -2.38; O 0.76 1.68 2.72; O 2.74 -1.64 -1.34; O 3.29 -0.21 1.13", "imaginary_wavenumber_cm⁻¹": 41}, "end": {"metals_about_the_emptied_site": "In2SnZn"}, "end_over_the_start_eV": {"r²SCAN": 2.08, "HSE06": 1.91, "DD-PBE0": 1.93, "HISS": 1.89, "HSE06, relaxed": 1.86}, "barrier_eV": {"r²SCAN": 2.24, "HSE06": 2.04, "DD-PBE0": 2.05, "HISS": 1.99, "HSE06, relaxed": 2.02}, "barrier's_range_across_methods": {"eV": 0.24, "percent_of_their_mean": 12}, "zero-point_change_eV": 0.04, "other_saddles_that_slow_it": [{"over_r²SCAN's_highest_eV": {"r²SCAN": -0.06, "HSE06": 0.04, "DD-PBE0": 0.04, "HISS": 0.16}, "imaginary_wavenumber_cm⁻¹": 56, "zero-point_change_eV": 0.01, "prefactor_THz": {"100 °C": 8.5, "250 °C": 9.7, "400 °C": 10.0}}], "rates": {"100 °C": {"prefactor_THz": 2.3, "log10_of_the_rate_per_second": {"r²SCAN": -17.9, "HSE06": -15.4, "DD-PBE0": -15.6, "HISS": -16.2, "HSE06, relaxed": -15.2}, "range_in_decades": 2.7}, "250 °C": {"prefactor_THz": 3.2, "log10_of_the_rate_per_second": {"r²SCAN": -9.1, "HSE06": -7.4, "DD-PBE0": -7.5, "HISS": -7.8, "HSE06, relaxed": -7.2}, "range_in_decades": 1.9}, "400 °C": {"prefactor_THz": 3.6, "log10_of_the_rate_per_second": {"r²SCAN": -4.2, "HSE06": -2.9, "DD-PBE0": -3.0, "HISS": -3.2, "HSE06, relaxed": -2.8}, "range_in_decades": 1.4}}, "notes": ["Its rates count the other saddle given too, while the barrier and the prefactor beside them are those of r²SCAN's highest alone. A height over it is from single points at both saddles, as the search left them, with spin tested only at a narrow gap. Relaxed HSE06 takes HSE06's."]}, {"hop": "the vacancy moves", "saddles_on_the_way": 1, "film's_change": {"furthest_move": "O by 2.26 Å", "move_over_0.5_Å": "11 O, 3 Zn and 5 In", "bonds_broken": "9 In–O, 1 Sn–O and 4 Zn–O", "bonds_made": "7 In–O and 5 Zn–O"}, "saddle": {"its_unstable_mode_moves_most": "O", "moving_O's_metals": "Zn at 1.93 Å (4 O), In at 2.01 Å (4 O), In at 2.25 Å (6 O)", "atoms_within_3.5_Å_of_the_moving_O_xyz": "O 0.00 0.00 0.00; Zn 1.48 0.93 -0.82; In -1.66 1.13 0.13; In 1.26 -1.70 0.79; O 2.64 -0.15 0.59; O 1.02 -2.40 -1.25; O -0.45 -2.36 1.69; O 0.87 2.81 -0.87; In 1.93 1.08 2.17; O -2.04 1.89 -1.82; Sn -0.70 -2.49 -2.17; O -1.32 2.97 1.09", "imaginary_wavenumber_cm⁻¹": 104}, "end": {"metals_about_the_emptied_site": "In2Sn"}, "end_over_the_start_eV": {"r²SCAN": 1.93, "HSE06": 1.61, "DD-PBE0": 1.62, "HISS": 1.38, "HSE06, relaxed": 1.62}, "barrier_eV": {"r²SCAN": 2.25, "HSE06": 2.0, "DD-PBE0": 2.01, "HISS": 1.86, "HSE06, relaxed": 1.98}, "barrier's_range_across_methods": {"eV": 0.39, "percent_of_their_mean": 19}, "zero-point_change_eV": 0.06, "rates": {"100 °C": {"prefactor_THz": 2.3, "log10_of_the_rate_per_second": {"r²SCAN": -18.0, "HSE06": -14.6, "DD-PBE0": -14.8, "HISS": -12.8, "HSE06, relaxed": -14.4}, "range_in_decades": 5.2}, "250 °C": {"prefactor_THz": 3.6, "log10_of_the_rate_per_second": {"r²SCAN": -9.1, "HSE06": -6.7, "DD-PBE0": -6.8, "HISS": -5.4, "HSE06, relaxed": -6.6}, "range_in_decades": 3.7}, "400 °C": {"prefactor_THz": 4.3, "log10_of_the_rate_per_second": {"r²SCAN": -4.2, "HSE06": -2.3, "DD-PBE0": -2.4, "HISS": -1.3, "HSE06, relaxed": -2.2}, "range_in_decades": 2.9}}}]}, {"charge": "0", "start": {"vacant_O_site_in_the_perfect_film": {"its_metals_(and_how_many_O_each_has)": "Zn at 2.10 Å (5 O), Sn at 2.12 Å (6 O), In at 2.16 Å (6 O), In at 2.20 Å (6 O)", "Bader_charge_e": -1.3, "electron's_potential_energy_over_the_mean_at_O_eV": -0.32}, "trapped_electrons": {"of_the_highest_filled_level": "In with 4 O has 20% (and gains 0.72 e), In with 5 O has 6% (and gains 0.18 e)", "closest_of_those_metals": "In–In at 3.16 Å, against 3.80 in the perfect film"}}, "search": "13 relaxations at neighbouring places, 13 NEBs and 13 saddles", "ionising": "It can give electrons to the conduction band. In r²SCAN the lowest such way found has its top 0.00 eV over the start. That is only an upper bound, and has no rate, since the band lies well over its true edge at this k-point.", "hops": "None with a converged saddle and its electrons trapped all the way was found within about 3.5 eV, which doesn't show that there is none.", "notes": ["The search went on past any minimum in which its electrons stayed on the same two metals, or in the same lone pair of a Sn, Sb or Ge, and counted that as its own site."]}], "note_on_the_runs": "A run of rough relaxations has up to four, with the time of all and the steps of the longest.", "run_times": ["rough r²SCAN relaxations of a search, in our DFT code, 17 runs (149 atoms): 46 to 1,132 s each on 4 vCPUs (AMD EPYC, Intel Xeon).", "rough r²SCAN bands, with their saddles and descents, in our DFT code, 75 runs (149 atoms): 132 to 7,542 s each on 4 vCPUs (AMD EPYC, Intel Xeon).", "r²SCAN saddle search and single point, in our DFT code, 3 runs (149 atoms): 261 to 510 s each on 8 vCPUs (Intel Xeon).", "single points in HSE06, DD-PBE0, HISS, with the search for lower states, in our DFT code, 6 runs (149 atoms): 37 to 49 s each on one H100.", "HSE06 saddle search and single point, in our DFT code, 3 runs (149 atoms): 38 to 74 s each on one H100.", "r²SCAN relaxation and single point, in our DFT code, 4 runs (149 atoms): 215 to 372 s each on 8 vCPUs (Intel Xeon).", "HSE06 relaxation and single point, in our DFT code, 3 runs (149 atoms): 23 to 24 s each on one H100.", "the whole cell's rough r²SCAN force constants, by finite differences, in our DFT code, 7 runs (149 atoms): 158 to 193 s each on one H100.", "single points in r²SCAN, HSE06, DD-PBE0, HISS, with the search for lower states, in our DFT code, 5 runs (149 atoms): 37 to 53 s each on one H100."]}